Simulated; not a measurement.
{"property": "how strain changes a point defect's energies", "host": "rutile SnO2", "formula": "SnO2", "defect": "Mo on a site of Sn", "symbol": "Mo_Sn", "method": "Plane-wave PAW DFT, in a supercell of 120 sites with one k-point away from Γ, Gaussian smearing of 0.01 eV and no symmetry, at 0 K and without vibrations, dispersion or spin–orbit coupling. Each charge starts from its own lowest site, structure and spin, which a search of many sites, rebonded shapes and random moves had found in r²SCAN and HSE06, without strain. HSE06 relaxed the atoms to 0.005 eV/Å without strain, and to 0.01 at each strain of the series. DD-r²SCAN and r²SCAN each moved the atoms again, without strain. Each method has its own lattice and elastic constants, and its cutoff's middle is 510 eV in HSE06, 570 eV in DD-r²SCAN and 570 eV in r²SCAN. DD-r²SCAN is a dielectric-dependent global hybrid on r²SCAN, whose 24.3% of exact exchange is the inverse of r²SCAN's optical permittivity. G₀W₀ gives only the slope of the host's gap, on r²SCAN's orbitals and lattice and among 4×4×4 k-points, and warned that its gap or screening isn't converged. Each relaxed cell was searched for lower electronic states, with an open shell's net spin held. A strained one starts from the unstrained structure and magnetic order, so another form may come lower under strain. Dipoles come from the stress less the perfect supercell's, averaged over the defect's own symmetry. Charged formation energies have Kumagai and Oba's correction, with r²SCAN's static permittivity and its slope in the strain. Their dipoles take the band edge's own slope, in place of the program's estimated offset.", "known_error": "Against measurements, and as a share of their mean size, HSE06 missed the volumes of 12 dopants in Si, Ge, GaAs and diamond by 20% on average, the pressure shifts of 16 levels in Si, Ge, GaAs and InP by 19%, and the traceless dipoles of 6 defects in Si and diamond by 26%, with every clear sign right. Most of those levels' shifts are largely the band's own. No other host was checked, and so no oxide or nitride.", "definitions": "Strain and stress are positive in tension. The conventional cell's a lies along x and its b in the plane of x and y, and tensors are listed as xx, yy, zz, yz, xz and xy. The elastic dipole is minus the formation energy's slope in the strain, with the atoms' chemical potentials fixed. The relaxation volume is that energy's slope in the pressure, where 1 Å³ is 6.24 meV/GPa. It's the crystal's change of volume at a fixed number of sites. An atom's listed neighbours are only its nearest, and may leave out bonds that are over about a tenth longer. A charged defect's values depend on where its electrons go, and have the Fermi level tied to the valence band's top unless they name the conduction band. Where a strain splits either edge, dipoles and slopes take its mean, while the series takes the highest valence state and the lowest conduction one. Under biaxial strain the crystal is a film on the named plane with a free face, and under uniaxial stress a bar along the named direction with free sides, both by linear elasticity. The values hold only for the printed form and its copies under the host's symmetry. Any form on an unlike site or along an unlike bond wasn't strained, though it can lie close in energy and have slopes of the other sign.", "notes": ["All the methods share a supercell and k-point that needn't have the host's symmetry. Where an unpaired electron has nearly equal orbitals to choose from, that can pick one or turn the dipole."], "host_crystal": {"space_group": "P4_2/mnm", "a_b_c_Å": {"HSE06": [4.755, 4.755, 3.188], "DD-r²SCAN": [4.721, 4.721, 3.172], "r²SCAN": [4.76, 4.76, 3.201]}, "volume_per_atom_Å3": {"HSE06": 12.01, "DD-r²SCAN": 11.78, "r²SCAN": 12.08}, "bulk_modulus_GPa": {"HSE06": 206, "DD-r²SCAN": 227, "r²SCAN": 203}, "elastic_constants_in_HSE06_GPa": {"C11": 259, "C12": 173, "C13": 155, "C33": 454, "C44": 101, "C66": 206}, "band_gap_eV": {"HSE06": 2.94, "DD-r²SCAN": 4.32, "r²SCAN": 1.78}, "gap_under_pressure_meV_per_GPa": {"HSE06": 55.0, "DD-r²SCAN": 53.7, "r²SCAN": 53.5, "G₀W₀": 69.0}, "dipole_to_add_per_unit_charge_for_the_conduction_band_in_HSE06_eV": [10.5, 10.5, 15.2, 0.0, 0.0, 0.0]}, "states": [{"charge": 2, "net_spin_μB": 0, "structure_in_HSE06": {"point_group_within_0.1_Å": "mmm", "in_words": "One Mo has 6 O at 1.90 to 1.95 Å, and lies on a site of Sn, which in the perfect crystal has 6 neighbours at a mean 2.06 Å.", "nearest_atoms_Å": ["Mo 0.00 0.00 0.00", "O -0.89 0.88 1.43", "O 0.89 -0.89 -1.43", "O 0.89 -0.89 1.43", "O -0.89 0.88 -1.43", "O -1.37 -1.38 0.00", "O 1.37 1.38 0.00"]}, "Bader_charges_and_volumes_in_HSE06": "Mo +3.02 e and 8.4 Å³; the perfect host's O -1.32 e and 13.1 Å³; the perfect host's Sn +2.64 e and 9.8 Å³", "elastic_dipole_eV": {"HSE06": [-5.3, -5.3, -7.1, 0.0, 0.0, -5.9], "DD-r²SCAN": [-5.7, -5.7, -7.1, 0.0, 0.0, -5.7], "r²SCAN": [-5.2, -5.2, -6.2, 0.0, 0.0, -5.3]}, "relaxation_volume_Å3": {"HSE06": -4.4, "DD-r²SCAN": -4.2, "r²SCAN": -4.2}, "relaxation_volume_with_the_Fermi_level_at_the_conduction_band_Å3": {"HSE06": 13.3, "DD-r²SCAN": 13.0, "r²SCAN": 12.9}, "slopes_of_the_formation_energy": {"meV_per_%_of_biaxial_strain": {"(0 0 1)": {"HSE06": 57, "DD-r²SCAN": 65, "r²SCAN": 60}}, "meV_per_%_of_strain_under_uniaxial_stress": {"[1 0 0]": {"HSE06": 12, "DD-r²SCAN": 13, "r²SCAN": 12}}}}, {"charge": 1, "net_spin_μB": 1, "structure_in_HSE06": {"point_group_within_0.04_Å": "mmm", "in_words": "One Mo has 6 O at 1.94 to 1.98 Å, and lies on a site of Sn, which in the perfect crystal has 6 neighbours at a mean 2.06 Å. The largest moments, in μB, are 0.83 on Mo.", "nearest_atoms_Å": ["Mo 0.00 0.00 0.00", "O -1.37 -1.38 0.00", "O 1.37 1.38 0.00", "O -0.89 0.89 1.53", "O 0.89 -0.89 -1.53", "O 0.89 -0.89 1.53", "O -0.89 0.89 -1.53"]}, "Bader_charges_and_volumes_in_HSE06": "Mo +2.75 e and 9.4 Å³", "elastic_dipole_eV": {"HSE06": [-6.1, -6.1, -4.2, 0.0, 0.0, -1.3], "DD-r²SCAN": [-6.2, -6.2, -3.8, 0.0, 0.0, -1.4], "r²SCAN": [-5.6, -5.6, -3.4, 0.0, 0.0, -1.2]}, "relaxation_volume_Å3": {"HSE06": -4.5, "DD-r²SCAN": -4.1, "r²SCAN": -4.1}, "relaxation_volume_with_the_Fermi_level_at_the_conduction_band_Å3": {"HSE06": 4.3, "DD-r²SCAN": 4.6, "r²SCAN": 4.5}, "slopes_of_the_formation_energy": {"meV_per_%_of_biaxial_strain": {"(0 0 1)": {"HSE06": 93, "DD-r²SCAN": 97, "r²SCAN": 88}}, "meV_per_%_of_strain_under_uniaxial_stress": {"[1 0 0]": {"HSE06": 19, "DD-r²SCAN": 19, "r²SCAN": 18}}}}, {"charge": 0, "net_spin_μB": 2, "structure_in_HSE06": {"point_group_within_0.04_Å": "2/m", "in_words": "One Mo has 6 O at 2.01 to 2.06 Å, and lies on a site of Sn, which in the perfect crystal has 6 neighbours at a mean 2.06 Å. The largest moments, in μB, are 1.62 on Mo.", "nearest_atoms_Å": ["Mo 0.00 0.00 0.00", "O -1.42 -1.42 0.00", "O 1.42 1.42 0.00", "O 0.91 -0.91 1.56", "O -0.91 0.91 -1.56", "O -0.92 0.92 1.59", "O 0.92 -0.92 -1.59"]}, "Bader_charges_and_volumes_in_HSE06": "Mo +2.43 e and 10.5 Å³", "elastic_dipole_eV": {"HSE06": [-2.6, -2.6, -1.5, 0.5, -0.5, -0.6], "DD-r²SCAN": [-2.1, -2.1, -0.9, 0.8, -0.8, -0.4], "r²SCAN": [-2.1, -2.1, -0.9, 0.5, -0.5, -0.5]}, "relaxation_volume_Å3": {"HSE06": -1.9, "DD-r²SCAN": -1.3, "r²SCAN": -1.5}, "slopes_of_the_formation_energy": {"meV_per_%_of_biaxial_strain": {"(0 0 1)": {"HSE06": 42, "DD-r²SCAN": 36, "r²SCAN": 36}}, "meV_per_%_of_strain_under_uniaxial_stress": {"[1 0 0]": {"HSE06": 9, "DD-r²SCAN": 7, "r²SCAN": 7}}}}], "levels": [{"transition": "(+2/+1)", "above_the_valence_band_eV": {"HSE06": 1.23, "DD-r²SCAN": 1.61, "r²SCAN": 0.6}, "growth_of_its_distance_from_the_valence_band_meV_per_GPa": {"HSE06": -1, "DD-r²SCAN": 1, "r²SCAN": 1}, "growth_of_its_distance_from_the_conduction_band_meV_per_GPa": {"HSE06": 56, "DD-r²SCAN": 53, "r²SCAN": 53}}, {"transition": "(+1/0)", "notes": ["In r²SCAN it lies outside the gap."], "above_the_valence_band_eV": {"HSE06": 2.68, "DD-r²SCAN": 3.1, "r²SCAN": 2.01}, "growth_of_its_distance_from_the_valence_band_meV_per_GPa": {"HSE06": 16, "DD-r²SCAN": 17, "r²SCAN": 16}, "growth_of_its_distance_from_the_conduction_band_meV_per_GPa": {"HSE06": 39, "DD-r²SCAN": 37, "r²SCAN": 37}}], "agreement_of_the_methods": "Each of the defect's volumes and slopes has 3 methods. Of the 14 that aren't close to zero, they agree on every sign, and their range is a median 8% of the largest size. They agree on the order of the charges' volumes.", "series_in_HSE06": {"hydrostatic_pressure": {"volume_change_%": [-1.5, 0.0, 1.5], "pressure_GPa": [3.22, 0.0, -2.96], "band_gap_eV": [3.117, 2.944, 2.778], "charge_+2": {"change_in_formation_energy_meV": [-83, 0, 76], "the_same_at_the_conduction_band_meV": [262, 0, -256], "mean_distance_from_Mo_to_its_6_nearest_O_Å": [1.912, 1.917, 1.923]}, "charge_+1": {"change_in_formation_energy_meV": [-87, 0, 83], "the_same_at_the_conduction_band_meV": [86, 0, -83], "mean_distance_from_Mo_to_its_6_nearest_O_Å": [1.961, 1.968, 1.974]}, "charge_0": {"change_in_formation_energy_meV": [-37, 0, 37], "mean_distance_from_Mo_to_its_6_nearest_O_Å": [2.02, 2.029, 2.037]}, "(+2/+1)_above_the_valence_band_eV": [1.231, 1.235, 1.242], "(+1/0)_above_the_valence_band_eV": [2.734, 2.684, 2.637]}, "biaxial_strain_on_(0 0 1)": {"strain_%": [-2.0, -1.0, 0.0, 1.0, 2.0], "stress_GPa": [-6.99, -3.38, 0.0, 3.14, 6.02], "volume_change_per_unit_strain": 1.32, "band_gap_eV": [3.184, 3.058, 2.944, 2.844, 2.76], "rise_of_the_valence_top_beyond_its_mean_slope_meV": [-8, -2, 0, -2, -9], "charge_+2": {"change_in_formation_energy_meV": [-140, -62, 0, 43, 64], "the_same_at_the_conduction_band_meV": [339, 165, 0, -157, -305], "mean_distance_from_Mo_to_its_6_nearest_O_Å": [1.908, 1.913, 1.917, 1.922, 1.926]}, "charge_+1": {"change_in_formation_energy_meV": [-200, -96, 0, 87, 165], "the_same_at_the_conduction_band_meV": [40, 18, 0, -13, -19], "mean_distance_from_Mo_to_its_6_nearest_O_Å": [1.959, 1.964, 1.968, 1.972, 1.976]}, "charge_0": {"change_in_formation_energy_meV": [-84, -42, 0, 42, 83], "mean_distance_from_Mo_to_its_6_nearest_O_Å": [2.017, 2.023, 2.029, 2.035, 2.04]}, "(+2/+1)_above_the_valence_band_eV": [1.175, 1.201, 1.235, 1.279, 1.336], "(+1/0)_above_the_valence_band_eV": [2.799, 2.737, 2.684, 2.638, 2.602]}, "uniaxial_stress_along_[1 0 0]": {"strain_%": [-1.0, 0.0, 1.0], "stress_GPa": [-1.34, 0.0, 1.36], "volume_change_per_unit_strain": 0.27, "band_gap_eV": [2.968, 2.944, 2.923], "charge_+2": {"change_in_formation_energy_meV": [-17, 0, 7], "the_same_at_the_conduction_band_meV": [31, 0, -36], "mean_distance_from_Mo_to_its_6_nearest_O_Å": [1.916, 1.917, 1.918]}, "charge_+1": {"change_in_formation_energy_meV": [-21, 0, 17], "the_same_at_the_conduction_band_meV": [2, 0, -4], "mean_distance_from_Mo_to_its_6_nearest_O_Å": [1.967, 1.968, 1.969]}, "charge_0": {"change_in_formation_energy_meV": [-9, 0, 9], "mean_distance_from_Mo_to_its_6_nearest_O_Å": [2.028, 2.029, 2.03]}, "(+2/+1)_above_the_valence_band_eV": [1.23, 1.235, 1.245], "(+1/0)_above_the_valence_band_eV": [2.696, 2.684, 2.675]}}, "run_times": ["HSE06 relaxation and search for lower states of the perfect supercell, in the DFT code (120 atoms): 27 s on one H200.", "HSE06 relaxation and search for lower states, in the DFT code, 3 runs (120 atoms): 28 to 40 s each on one H100.", "HSE06 relaxations and searches for lower states under strain of the perfect supercell, in the DFT code, 2 runs (120 atoms): 42 to 43 s each on one H200.", "HSE06 relaxations and searches for lower states under strain of the perfect supercell, in the DFT code (120 atoms): 67 s on one H100.", "HSE06 relaxations and searches for lower states under strain, in the DFT code, 3 runs (120 atoms): 146 to 310 s each on one H100.", "DD-r²SCAN relaxation and search for lower states of the perfect supercell, in the DFT code (120 atoms): 31 s on one H200.", "DD-r²SCAN relaxation and search for lower states, in the DFT code, 3 runs (120 atoms): 38 to 76 s each on one H100.", "r²SCAN relaxation and search for lower states of the perfect supercell, in the DFT code (120 atoms): 69 s on 8 vCPUs (AMD EPYC).", "r²SCAN relaxation and search for lower states, in the DFT code, 3 runs (120 atoms): 145 to 703 s each on 8 vCPUs (AMD EPYC, Intel Xeon)."]}